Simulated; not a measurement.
{"formula": "Pa8HfS17", "space_group": "C2/m", "property": "orbital make-up of the electronic states", "method": {"name": "r²SCAN, with Löwdin's projections of the states", "program": "our DFT code", "known_error": "In our tests on 61 crystals, our DFT code and VASP agreed within 0.05 eV on a centre and 1 point on a share nine times in ten, but another choice of orbitals often changes a share by 10 to 60% of itself, and typically moves a centre by 0.1 eV, or by 0.3 for an early metal's d and 0.7 for a metal's p."}, "notes": ["Our DFT code projects the states on free atoms' orbitals, made orthogonal by Löwdin's method, and our own script averages over energy, so counts and shares are approximate.", "A shell's centre is the mean energy of the middle 80% of its filled states, over all its element's atoms, and its marks are the means around their 10% and 90% points. Its count includes its share of the bonds, so a formally empty shell has one too.", "Energies are from the Fermi level, and states are counted down to −12 eV, or −17 for Pa 6d, Hf 5d and S 3p. A shell may have gaps between its marks, so its centre is a mean and needn't be a level. Weight in a distant band can pull a mark far out, and the centre too.", "In reality the 5f states of Pa are much changed by spin–orbit coupling and by correlation, which are left out, so their figures are only a rough guide.", "Densities of states are of both spins, and are converged to about 5%, except beside narrow peaks and in dips. Those at the Fermi level are averaged over about 0.1 eV, so beside a steep edge they take in its tail.", "The rest of the states lies in shells that aren't named, such as most elements' outer s, or in no orbital, as between the atoms. Most metals' empty p shells aren't projected on, so their neighbours' counts and shares take in part of that weight.", "The d shell of Pa is wide enough to take in part of the neighbours' states, so its weight in the filled states and at the Fermi level can be too high.", "These states are calculated without spin–orbit coupling, which would split Hf 5d.", "The remaining notes are on the crystal's structure and ground state.", "Few compounds of Pa have been made, so a missing competing phase is likelier than usual.", "A partly filled 5f shell has several states in r²SCAN, and a calculation can end in one that is up to 0.1 eV per atom above the lowest, with another gap and another ranking of the magnetic orders.", "r²SCAN puts the filled 5f levels of protactinium too high and the empty ones too low, which can close a gap, and then makes its magnetic order unreliable.", "r²SCAN can give a metal moments that are too large, or that the real one lacks, and can choose the wrong order."], "caution": "The crystal's structure or ground state is in some doubt; see the notes after the results.", "structure": {"cell": {"a": 13.381, "b": 8.571, "c": 10.563, "beta": 101.37}, "sites": [["Pa", "4i", 0.2035, 0, 0.4618], ["Pa", "4i", 0.3204, 0, 0.9846], ["Pa", "8j", 0.0596, 0.2447, 0.6989], ["Hf", "2a", 0, 0, 0], ["S", "2c", 0, 0, 0.5], ["S", "4i", 0.0611, 0, 0.2341], ["S", "4i", 0.2117, 0, 0.7247], ["S", "4i", 0.3028, 0, 0.2479], ["S", "4i", 0.4803, 0, 0.8334], ["S", "8j", 0.1272, 0.3048, 0.4652], ["S", "8j", 0.1345, 0.1925, 0.9691]], "relaxed_in": "r²SCAN", "starting_structure": "a guess, made by putting other elements into another crystal's structure, and relaxing or resizing it with learned potentials"}, "values": {"filled_shells": {"Pa 6d": {"electrons_per_atom": 2.4, "centre_eV": null, "lower_mark_eV": null, "upper_mark_eV": -2.6}, "Pa 5f": {"electrons_per_atom": 1.8, "centre_eV": -1.43, "lower_mark_eV": -4.3, "upper_mark_eV": -0.1}, "Hf 5d": {"electrons_per_atom": 2.7, "centre_eV": null, "lower_mark_eV": null, "upper_mark_eV": -1.7}, "S 3p": {"electrons_per_atom": 4.4, "centre_eV": -4.11, "lower_mark_eV": -5.9, "upper_mark_eV": -2.6}}, "states_at_the_fermi_level_per_eV_per_atom": 0.54, "mean_states_per_eV_per_atom_in_ranges_from_the_fermi_level": {"−1.5 to 0 eV": 0.26, "−0.3 to 0 eV": 0.85, "0 to 0.3 eV": 0.65, "0 to 1.5 eV": 2.11}, "shares_at_the_fermi_level_percent": {"Pa 5f": 85, "Pa 6d": 8, "S 3p": 4, "Hf 5d": 2, "the rest": 2}, "states_at_the_fermi_level_per_eV_per_atom_of_its_element": {"Pa 6d": 0.15, "Pa 5f": 1.5, "Hf 5d": 0.24, "S 3p": 0.031}}, "ground_state": {"method": "r²SCAN", "program": "our DFT code", "energy_above_hull_meV_per_atom": 0, "magnetic_order": "ferromagnetic"}, "notes_on_the_results": {"notes": ["Part of Pa 6d lies far down, among the s bands, which pull its lower mark down to −13.7 eV, and can pull its centre too, which comes out at −5.93 eV, so neither is given as a value.", "Part of Hf 5d lies far down, among the s bands, which pull its lower mark down to −12.7 eV, and can pull its centre too, which comes out at −5.45 eV, so neither is given as a value.", "Within 1.5 eV of the Fermi level the density of states, per eV and atom and averaged over about 0.1 eV, is highest (3.73) at +1.05 eV. It stays above half of that from +0.63 to +1.48 eV. Unaveraged, it is under 0.002, as in a gap or a very light band, from about −1.67 to −0.52 eV.", "The remaining notes are on the crystal's structure and ground state.", "The ground state's moments on protactinium are the spins alone, without the orbital moments that spin–orbit coupling brings. The real moments on protactinium, and their order, may be quite different, or they may vanish.", "Spin–orbit coupling takes the ground state's density of states at the Fermi level from 0.54 to 0.73 per eV per atom. So large a change may come from a sharp peak, and is then unreliable."]}, "run_times": {"this_property": ["Our DFT code, r²SCAN single point with density of states (26 atoms, 100 k-points, 567-point k-mesh for the density of states, spin-polarised): 11 min on 32 vCPUs (Intel Xeon)."]}}